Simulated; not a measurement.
{"property": "how strain changes a point defect's energies", "host": "quartz-type GeO2", "formula": "GeO2", "defect": "Al on a site of Ge paired with F on a site of O", "symbol": "Al_Ge–F_O", "method": "Plane-wave PAW DFT, in a supercell of 126 sites with one k-point away from Γ, Gaussian smearing of 0.01 eV and no symmetry, at 0 K and without vibrations, dispersion or spin–orbit coupling. Each charge starts from its own lowest site, structure and spin, which a search of many sites, rebonded shapes and random moves had found in r²SCAN and HSE06, without strain and with an older build. HSE06 relaxed the atoms to 0.005 eV/Å without strain, and to 0.01 at each strain of the series. DD-r²SCAN, r²SCAN and HSEsol each moved the atoms again, without strain. Each method has its own lattice and elastic constants, and its cutoff's middle is 510 eV in HSE06, 570 eV in DD-r²SCAN, 570 eV in r²SCAN and 570 eV in HSEsol. DD-r²SCAN is a dielectric-dependent global hybrid on r²SCAN, whose 33.9% of exact exchange is the inverse of r²SCAN's optical permittivity. Each relaxed cell was searched for lower electronic states, with an open shell's net spin held. A strained one starts from the unstrained structure and magnetic order, so another form may come lower under strain. Dipoles come from the stress less the perfect supercell's, averaged over the defect's own symmetry. Charged formation energies have Kumagai and Oba's correction, with r²SCAN's static permittivity and its slope in the strain. Their dipoles take the band edge's own slope, in place of the program's estimated offset.", "known_error": "Against measurements, and as a share of their mean size, HSE06 missed the volumes of 12 dopants in Si, Ge, GaAs and diamond by 20% on average, the pressure shifts of 16 levels in Si, Ge, GaAs and InP by 19%, and the traceless dipoles of 6 defects in Si and diamond by 26%, with every clear sign right. Most of those levels' shifts are largely the band's own. No other host was checked, and so no oxide or nitride.", "definitions": "Strain and stress are positive in tension. The conventional cell's a lies along x and its b in the plane of x and y, and tensors are listed as xx, yy, zz, yz, xz and xy. The elastic dipole is minus the formation energy's slope in the strain, with the atoms' chemical potentials fixed. The relaxation volume is that energy's slope in the pressure, where 1 Å³ is 6.24 meV/GPa. It's the crystal's change of volume at a fixed number of sites. An atom's listed neighbours are only its nearest, and may leave out bonds that are over about a tenth longer. A charged defect's values depend on where its electrons go, and have the Fermi level tied to the valence band's top unless they name the conduction band. Where a strain splits either edge, dipoles and slopes take its mean, while the series takes the highest valence state and the lowest conduction one. Under biaxial strain the crystal is a film on the named plane with a free face, and under uniaxial stress a bar along the named direction with free sides, both by linear elasticity. Slopes are for the printed orientation under each equivalent plane or direction. The series takes at each sign the one that lowers the energy most, as if the defect could turn. Each charge is oriented and turned by itself, so the difference of two charges' printed slopes needn't be a level's. The values hold only for the printed form and its copies under the host's symmetry. Any form on an unlike site or along an unlike bond wasn't strained, though it can lie close in energy and have slopes of the other sign.", "notes": ["By the search it can also take the charge -2, at which it wasn't strained.", "All the methods share a supercell and k-point that needn't have the host's symmetry. Where an unpaired electron has nearly equal orbitals to choose from, that can pick one or turn the dipole.", "r²SCAN has no value for the charge +1, since its spin was shared out differently."], "host_crystal": {"space_group": "P3_121", "a_b_c_Å": {"HSE06": [5.066, 5.066, 5.698], "DD-r²SCAN": [4.996, 4.996, 5.633], "r²SCAN": [4.987, 4.987, 5.675], "HSEsol": [4.993, 4.993, 5.645]}, "volume_per_atom_Å3": {"HSE06": 14.07, "DD-r²SCAN": 13.53, "r²SCAN": 13.58, "HSEsol": 13.54}, "bulk_modulus_GPa": {"HSE06": 37, "DD-r²SCAN": 39, "r²SCAN": 40, "HSEsol": 36}, "elastic_constants_in_HSE06_GPa": {"C11": 62, "C12": 19, "C13": 22, "C14": -3, "C24": 3, "C33": 99, "C44": 37, "C56": -3, "C66": 22}, "band_gap_eV": {"HSE06": 5.51, "DD-r²SCAN": 7.84, "r²SCAN": 4.22, "HSEsol": 5.58}, "gap_under_pressure_meV_per_GPa": {"HSE06": 56.0, "DD-r²SCAN": 51.3, "r²SCAN": 41.7, "HSEsol": 44.3}, "dipole_to_add_per_unit_charge_for_the_conduction_band_in_HSE06_eV": [2.2, 2.2, 1.5, 0.0, 0.0, 0.0]}, "states": [{"charge": 1, "net_spin_μB": 1, "structure_in_HSE06": {"point_group_within_0.04_Å": "1", "in_words": "One Al has 3 O at 1.68 to 1.83 Å and 1 F at 1.78 Å, and lies 0.15 Å from a site of Ge, which in the perfect crystal has 4 neighbours at a mean 1.74 Å. One F has 1 Al at 1.78 Å and 1 Ge at 1.88 Å, and lies 0.17 Å from a site of O, which in the perfect crystal has 2 neighbours at a mean 1.74 Å. The largest moments, in μB, are 0.77 on O.", "nearest_atoms_Å": ["Al 0.39 -0.76 -0.29", "F -0.37 0.73 0.32", "O 1.82 -0.40 -1.09", "O 0.20 -1.87 0.98", "O -0.73 -1.36 -1.60", "Ge -1.48 1.35 1.71"]}, "Bader_charges_and_volumes_in_HSE06": "Al +2.59 e and 3.6 Å³; F -0.83 e and 16.0 Å³; the perfect host's Ge +2.60 e and 7.5 Å³; the perfect host's O -1.30 e and 17.3 Å³", "elastic_dipole_eV": {"HSE06": [-0.1, 0.4, 1.5, -0.2, -0.7, 0.2], "DD-r²SCAN": [-0.2, 0.1, 1.7, -0.5, -0.7, 0.2], "HSEsol": [-0.4, 0.2, 1.2, -0.3, -0.8, 0.2]}, "relaxation_volume_Å3": {"HSE06": 1.7, "DD-r²SCAN": 1.2, "HSEsol": 0.7}, "relaxation_volume_with_the_Fermi_level_at_the_conduction_band_Å3": {"HSE06": 10.7, "DD-r²SCAN": 9.5, "HSEsol": 7.8}, "slopes_of_the_formation_energy": {"meV_per_%_of_biaxial_strain": {"(0 0 1)": {"HSE06": 4, "DD-r²SCAN": 7, "HSEsol": 7}}, "meV_per_%_of_strain_under_uniaxial_stress": {"[1 0 0]": {"HSE06": 5, "DD-r²SCAN": 5, "HSEsol": 7}, "[1 1 0]": {"HSE06": -1, "DD-r²SCAN": 0, "HSEsol": -2}, "[0 1 0]": {"HSE06": 1, "DD-r²SCAN": 3, "HSEsol": 2}}}}, {"charge": 0, "net_spin_μB": 0, "structure_in_HSE06": {"point_group_within_0.1_Å": "1", "in_words": "One F has 1 Ge at 1.81 Å and 1 Al at 1.89 Å, and lies 0.18 Å from a site of O, which in the perfect crystal has 2 neighbours at a mean 1.74 Å. One Al has 3 O at 1.70 to 1.71 Å and 1 F at 1.89 Å, and lies 0.17 Å from a site of Ge, which in the perfect crystal has 4 neighbours at a mean 1.74 Å.", "nearest_atoms_Å": ["F -0.53 -0.33 -0.71", "Al 0.57 0.28 0.68", "O 2.08 0.45 -0.10", "O -0.18 1.75 1.12", "O 0.40 -0.94 1.87", "Ge -2.21 -0.14 -1.38"]}, "Bader_charges_and_volumes_in_HSE06": "F -0.81 e and 15.8 Å³; Al +2.59 e and 3.6 Å³", "elastic_dipole_eV": {"HSE06": [0.9, 1.4, 1.1, 0.7, -1.4, -0.9], "DD-r²SCAN": [0.7, 1.4, 1.0, 0.7, -1.5, -0.9], "r²SCAN": [0.7, 1.3, 0.9, 0.7, -1.4, -1.0], "HSEsol": [0.7, 1.3, 1.0, 0.7, -1.5, -1.0]}, "relaxation_volume_Å3": {"HSE06": 5.0, "DD-r²SCAN": 4.3, "r²SCAN": 3.9, "HSEsol": 4.5}, "slopes_of_the_formation_energy": {"meV_per_%_of_biaxial_strain": {"(0 0 1)": {"HSE06": -19, "DD-r²SCAN": -17, "r²SCAN": -16, "HSEsol": -17}}, "meV_per_%_of_strain_under_uniaxial_stress": {"[1 0 0]": {"HSE06": -4, "DD-r²SCAN": -2, "r²SCAN": -1, "HSEsol": -2}, "[1 1 0]": {"HSE06": 3, "DD-r²SCAN": 4, "r²SCAN": 4, "HSEsol": 5}, "[0 1 0]": {"HSE06": -19, "DD-r²SCAN": -19, "r²SCAN": -19, "HSEsol": -20}}}}], "levels": [{"transition": "(+1/0)", "notes": ["These charges' lowest forms are different centres, on unlike sites, along unlike axes or with their parts exchanged. So this level and its shifts hold only if the defect can move from one to the other."], "above_the_valence_band_eV": {"HSE06": 0.56, "DD-r²SCAN": 1.82, "HSEsol": 0.53}, "growth_of_its_distance_from_the_valence_band_meV_per_GPa": {"HSE06": 21, "DD-r²SCAN": 19, "HSEsol": 24}, "growth_of_its_distance_from_the_conduction_band_meV_per_GPa": {"HSE06": 35, "DD-r²SCAN": 32, "HSEsol": 21}}], "agreement_of_the_methods": "Each of the defect's volumes and slopes has 3 to 4 methods. Of the 7 that aren't close to zero, they agree on every sign, and their range is a median 22% of the largest size. They agree on the order of the charges' volumes.", "series_in_HSE06": {"hydrostatic_pressure": {"volume_change_%": [-1.5, 0.0, 1.5], "pressure_GPa": [0.57, 0.0, -0.55], "band_gap_eV": [5.543, 5.513, 5.48], "charge_+1": {"change_in_formation_energy_meV": [6, 0, -8], "the_same_at_the_conduction_band_meV": [36, 0, -41], "mean_distance_from_Al_to_its_3_nearest_O_Å": [1.734, 1.734, 1.735], "mean_distance_from_F_to_its_1_nearest_Al_Å": [1.78, 1.783, 1.786]}, "charge_0": {"change_in_formation_energy_meV": [17, 0, -19], "mean_distance_from_F_to_its_1_nearest_Ge_Å": [1.808, 1.809, 1.81], "mean_distance_from_Al_to_its_3_nearest_O_Å": [1.707, 1.707, 1.708]}, "(+1/0)_between_different_centres_above_the_valence_band_eV": [0.571, 0.56, 0.549]}, "biaxial_strain_on_(0 0 1)": {"strain_%": [-2.0, -1.0, 0.0, 1.0, 2.0], "stress_GPa": [-1.51, -0.73, 0.0, 0.7, 1.36], "volume_change_per_unit_strain": 1.55, "band_gap_eV": [5.557, 5.546, 5.513, 5.474, 5.432], "rise_of_the_valence_top_beyond_its_mean_slope_meV": [26, 3, 0, 0, 0], "charge_+1": {"change_in_formation_energy_meV": [11, -2, 0, 2, 0], "the_same_at_the_conduction_band_meV": [55, 30, 0, -37, -81], "mean_distance_from_Al_to_its_3_nearest_O_Å": [1.733, 1.734, 1.734, 1.735, 1.736], "mean_distance_from_F_to_its_1_nearest_Al_Å": [1.778, 1.78, 1.783, 1.785, 1.788]}, "charge_0": {"change_in_formation_energy_meV": [33, 18, 0, -20, -43], "mean_distance_from_F_to_its_1_nearest_Ge_Å": [1.808, 1.809, 1.809, 1.81, 1.81], "mean_distance_from_Al_to_its_3_nearest_O_Å": [1.707, 1.707, 1.707, 1.708, 1.708]}, "(+1/0)_between_different_centres_above_the_valence_band_eV": [0.582, 0.581, 0.56, 0.538, 0.517]}, "uniaxial_stress_along_[1 0 0]_unless_another_is_named": {"strain_%": [-1.0, 0.0, 1.0], "stress_GPa": [-0.52, 0.0, 0.54], "volume_change_per_unit_strain": 0.58, "band_gap_eV": [5.525, 5.513, 5.498], "charge_+1": {"direction": ["[1 0 0]", null, "[1 1 0]"], "change_in_formation_energy_meV": [-6, 0, -3], "the_same_at_the_conduction_band_meV": [6, 0, -18], "mean_distance_from_Al_to_its_3_nearest_O_Å": [1.734, 1.734, 1.734], "mean_distance_from_F_to_its_1_nearest_Al_Å": [1.781, 1.783, 1.782]}, "charge_0": {"direction": ["[1 1 0]", null, "[0 1 0]"], "change_in_formation_energy_meV": [-3, 0, -19], "mean_distance_from_F_to_its_1_nearest_Ge_Å": [1.809, 1.809, 1.809], "mean_distance_from_Al_to_its_3_nearest_O_Å": [1.708, 1.707, 1.708]}, "(+1/0)_between_different_centres_above_the_valence_band_eV": [0.563, 0.56, 0.544]}}, "run_times": ["HSE06 relaxation and search for lower states of the perfect supercell, in the DFT code (126 atoms): 28 s on one H200.", "HSE06 relaxation and search for lower states, in the DFT code, 2 runs (126 atoms): 30 to 33 s each on one H100.", "HSE06 relaxations and searches for lower states under strain of the perfect supercell, in the DFT code, 5 runs (126 atoms): 38 to 70 s each on one H200.", "HSE06 relaxations and searches for lower states under strain, in the DFT code, 2 runs (126 atoms): 158 to 197 s each on one H100.", "DD-r²SCAN relaxation and search for lower states of the perfect supercell, in the DFT code (126 atoms): 34 s on one H200.", "DD-r²SCAN relaxation and search for lower states, in the DFT code, 2 runs (126 atoms): 39 to 54 s each on one H100.", "r²SCAN relaxation and search for lower states of the perfect supercell, in the DFT code (126 atoms): 163 s on 8 vCPUs (AMD EPYC).", "r²SCAN relaxation and search for lower states, in the DFT code, 2 runs (126 atoms): 139 to 415 s each on 8 vCPUs (AMD EPYC 9755).", "HSEsol relaxation and search for lower states of the perfect supercell, in the DFT code (126 atoms): 31 s on one H200.", "HSEsol relaxation and search for lower states, in the DFT code, 2 runs (126 atoms): 36 to 43 s each on one H100."]}